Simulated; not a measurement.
{"formula": "Ti3Cr2Si3", "space_group": "P6_3/mcm", "property": "altermagnetism and spin splitting", "method": {"name": "r²SCAN", "program": "dft", "known_error": "Its classing of a given order agreed with a second analysis for all 137 antiferromagnets in our tests, so it is as sure as the calculated order and structure."}, "notes": ["The remaining notes are on the crystal's structure and ground state.", "r²SCAN can give a metal moments that are too large, or that the real one lacks, and can choose the wrong order."], "structure": {"cell": {"a": 7.237, "c": 4.824}, "sites": [["Ti", "6g", 0.2423, 0, 0.25], ["Cr", "4d", "1/3", "2/3", 0], ["Si", "6g", 0.5965, 0, 0.25]], "relaxed_in": "r²SCAN", "starting_structure": "a guess, made by putting other elements into another crystal's structure, and relaxing or resizing it with learned potentials"}, "values": {"is_altermagnet": false, "largest_spin_moment_within_a_sphere_μB": 1.24, "best_other_order_less_best_altermagnet_meV_per_magnetic_atom": -18}, "ground_state": {"method": "r²SCAN", "program": "dft", "energy_above_hull_meV_per_atom": 0, "magnetic_order": "antiferromagnetic"}, "notes_on_the_results": {"notes": ["In the calculated order, spins are opposed in all of the Cr–Cr pairs at 2.41 Å. The real crystal's pattern can be another.", "It isn't an altermagnet, since an inversion takes one spin's atoms to the other's, which makes the two spins' bands the same at every k-point. Of the orders that were searched, the best altermagnet lies 18 meV per Cr higher. That compares the best order of each sort on the structure and k-points of the search's rougher runs, and so leaves out what each gains by relaxing."]}}